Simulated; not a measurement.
{"property": "ideal tensile strength", "host": "Si2N2O", "host_structure": "sinoite", "load": "tension along [0 1 0]", "series": ["Ideal strengths of sinoite Si2N2O", "The ideal strength of sinoite crystals in tension along [0 1 0]"], "definition": "The crystal is stretched along [0 1 0], which is z, with its atoms and the other five stresses relaxed. The x axis is along [1 0 0]. The ideal strength is the first peak of the true stress against the engineering strain, along a path that keeps the cell's periodicity and the symmetry that the load leaves. It is an upper bound for a crystal with no defects, and real ones usually fail far below it.", "method": "r²SCAN, PBEsol and RPBE each relaxed the crystal and followed its own path, in VASP 6.6.1 (a patched build), in a cell of 10 atoms with 192 k-points and Gaussian smearing of 0.07 eV. All values are from plane waves to 600 eV and the PAW datasets Si, N_GW_new and O_GW_new. Stresses were corrected for the basis's Pulay stress. An optimiser of ours relaxed whatever the load's symmetry leaves free, until what was left should change the stress by about 1% or 0.02 GPa, though a point, even the peak, can be some 6% high where the crystal is about to give way. The highest point was then nudged, within that symmetry, and relaxed again more tightly. A fall of under 2% or 0.03 GPa isn't counted as a peak. The peak is the highest calculated point, so its strain can be off by half a step, and its stress can be about 2% low. HSE06 is a single point at r²SCAN's peak, on 32 k-points. Its stress is the slope of its energy along that path, with r²SCAN's change to the finer mesh added, so it only estimates its own peak. The runs had no spin. r²SCAN's path was tested near its highest stress, and further back if it was unstable there. The test took the phonons by finite displacements (Phonopy), at the 2 wavevectors of a supercell of 20 atoms with 27 k-points, and long waves in every direction from the elastic constants under that stress. It misses instabilities at other wavevectors, and any that has healed by that strain. Wavevectors are in the conventional cell's reciprocal vectors. Gaps are those on the k-mesh. There is no spin–orbit coupling, zero-point motion or temperature.", "known_errors": "On the cases calculated so far, the main method missed its check against published measurements, most of them taken from abstracts or at second hand: the limit in tension should be at least the strength of the best whiskers, nanowires and sheets, and was 2.4 times that at the median of 31 axes. But it was over 10% below in 5, mostly fcc metals along [1 1 0], whose measurements are themselves doubtful. Over all, the order was right in 84% of the pairs whose measurements differ by over 30%. In a sample of cases, a finer k-mesh with less smearing moved most peaks by under 1%, but several metals' by up to 7%. Where a curve pauses, the mesh can also decide whether that pause counts as the first peak, and so change the value severalfold. Single points in a second code, our DFT code, on the same structures gave most peak stresses within 2%, and all over 1 GPa within 6%. Where PBEsol's peak was estimated in the same way as HSE06's, as a test, it missed that functional's own by 1% at the median, but by over 10% in a few cases.", "peak_stress_GPa": {"r2SCAN": 53.1, "PBEsol": 49.5, "RPBE": 45.9, "HSE06": 54.5}, "agreement": "The methods span 8.6 GPa, or 17% of their mean size.", "strain_at_the_peak_percent": {"r2SCAN": 30.0, "PBEsol": 30.0, "RPBE": 27.5}, "how_the_path_ends": {"r2SCAN, PBEsol and RPBE": "The stress passes through a smooth peak."}, "earlier_instability": "In r²SCAN no tested phonon or long wave is clearly unstable at a strain of 27.5%, where the stress is 98% of its highest.", "peak_stress_over_modulus_under_this_load_r2SCAN": 0.233, "unstrained_crystal": {"space_group": "Cmc2_1 (36)", "conventional_cell_to_which_the_indices_refer": {"r2SCAN": {"a_ang": 8.882, "b_ang": 5.498, "c_ang": 4.854}, "PBEsol": {"a_ang": 8.926, "b_ang": 5.519, "c_ang": 4.867}, "RPBE": {"a_ang": 9.003, "b_ang": 5.574, "c_ang": 4.921}}, "modulus_under_this_load_from_the_elastic_constants_r2SCAN_GPa": 228, "the_same_from_a_parabola_through_the_path's_first_three_points_r2SCAN_GPa": 229, "structure_r2SCAN": {"cell_ang": [[4.441, 0.0, -2.749], [4.441, 0.0, 2.749], [0.0, -4.854, 0.0]], "atoms_ang": ["Si 1.570 -1.367 0.829", "Si 7.312 -3.794 -0.829", "Si 1.570 -3.794 -0.829", "Si 7.312 -1.367 0.829", "N 1.937 -3.041 0.683", "N 6.945 -0.614 -0.683", "N 1.937 -0.614 -0.683", "N 6.945 -3.041 0.683", "O 4.441 -1.114 -1.585", "O 4.441 -3.541 1.585"]}}, "path_r2SCAN": {"columns": ["strain_percent", "stress_GPa", "energy_meV_per_atom", "volume_change_percent", "strain_along_x_percent", "strain_along_y_percent", "the_Si–N_bond_that_stretches_most_ang", "gap_eV"], "rows": ["0.0 | 0.01 | 0.0 | 0.0 | 0.0 | 0.0 | 1.728 | 5.64", "1.0 | 2.32 | 0.8 | 0.7 | -0.2 | -0.1 | 1.732 | 5.61", "2.5 | 5.88 | 5.3 | 1.6 | -0.6 | -0.2 | 1.739 | 5.55", "5.0 | 11.9 | 21.5 | 3.1 | -1.3 | -0.5 | 1.751 | 5.43", "7.5 | 18.0 | 48.6 | 4.3 | -2.1 | -0.9 | 1.766 | 5.27", "10.0 | 23.9 | 86.2 | 5.3 | -2.9 | -1.4 | 1.783 | 5.0", "12.5 | 29.6 | 133.4 | 6.3 | -3.5 | -2.0 | 1.8 | 4.51", "15.0 | 34.9 | 189.4 | 7.3 | -4.2 | -2.6 | 1.819 | 4.03", "17.5 | 39.6 | 253.2 | 8.1 | -4.9 | -3.3 | 1.84 | 3.55", "20.0 | 43.7 | 323.5 | 8.9 | -5.5 | -4.0 | 1.864 | 3.09", "22.5 | 47.2 | 399.3 | 9.5 | -6.2 | -4.7 | 1.89 | 2.67", "25.0 | 50.0 | 479.3 | 10.2 | -6.8 | -5.4 | 1.919 | 2.28", "27.5 | 52.2 | 562.2 | 10.9 | -7.3 | -6.2 | 1.953 | 1.92", "30.0 | 53.1 | 646.4 | 11.5 | -7.8 | -7.0 | 2.009 | 1.6", "31.2 | 52.6 | 688.2 | 11.8 | -7.9 | -7.5 | 2.049 | 1.44", "31.9 | 51.4 | 708.5 | 12.4 | -7.9 | -7.5 | 2.086 | 1.42", "32.5 | 50.6 | 729.0 | 12.2 | -7.8 | -8.1 | 2.104 | 1.31"]}, "tests_of_stability_r2SCAN": {"columns": ["strain_percent", "lowest_phonon", "stiffness_of_the_softest_long_wave_GPa"], "rows": ["27.5 | 5.43 THz at q = (1, 0, 0.5) | 33.4"]}, "path_PBEsol_strain_percent_and_stress_GPa": "0.0 0.0; 1.0 2.12; 2.5 5.4; 5.0 11.0; 7.5 16.6; 10.0 22.1; 12.5 27.4; 15.0 32.2; 17.5 36.6; 20.0 40.5; 22.5 43.7; 25.0 46.5; 27.5 48.5; 30.0 49.5; 32.5 49.3", "path_RPBE_strain_percent_and_stress_GPa": "0.0 0.0; 1.0 2.21; 2.5 5.61; 5.0 11.3; 7.5 16.9; 10.0 22.2; 12.5 27.3; 15.0 31.9; 17.5 35.9; 20.0 39.4; 22.5 42.3; 25.0 44.7; 27.5 45.9; 30.0 45.5; 32.5 31.9", "at_the_highest_stress_r2SCAN": {"space_group": "Cmc2_1 (36)", "stresses_xx_yy_zz_yz_xz_xy_GPa_tension_positive": [0.02, 0.02, 53.1, 0.0, 0.0, 0.0], "bonds_in_the_cell_with_their_lengths_unstrained_and_here_ang": ["4 Si–N: 1.73 to 2.01", "4 Si–N: 1.72 to 1.89", "4 Si–O: 1.63 to 1.62", "4 Si–N: 1.72 to 1.70"], "structure": {"cell_ang": [[4.097, 0.0, -3.574], [4.097, 0.0, 3.574], [0.0, -4.513, 0.0]], "atoms_ang": ["Si 1.568 -1.266 0.972", "Si 6.625 -3.522 -0.972", "Si 1.568 -3.522 -0.972", "Si 6.625 -1.266 0.972", "N 1.969 -2.918 0.901", "N 6.224 -0.661 -0.901", "N 1.969 -0.661 -0.901", "N 6.224 -2.918 0.901", "O 4.097 -0.866 -2.572", "O 4.097 -3.123 2.572"]}}, "gaps_there_on_HSE06's_mesh_eV": {"HSE06": 2.45, "r2SCAN": 1.62}, "run_times": ["r²SCAN relaxation of the crystal, in VASP (10 atoms): 195 s on 32 vCPUs (AMD EPYC).", "r²SCAN relaxations along the path, in VASP (10 atoms): 1,312 s on 32 vCPUs (AMD EPYC).", "HSE06 single point at the peak, in VASP (10 atoms): 166 s on 32 vCPUs (AMD EPYC).", "r²SCAN single point at the peak, in VASP (10 atoms): 20 s on 32 vCPUs (AMD EPYC).", "r²SCAN phonons and stiffness of the unstrained crystal, in VASP (20 atoms): 1,104 s on 32 vCPUs (AMD EPYC).", "r²SCAN phonons and stiffness of the strained crystal, in VASP (20 atoms): 1,145 s on 32 vCPUs (AMD EPYC).", "PBEsol relaxation of the crystal, in VASP (10 atoms): 74 s on 32 vCPUs (AMD EPYC).", "PBEsol relaxations along the path, in VASP (10 atoms): 446 s on 32 vCPUs (AMD EPYC).", "RPBE relaxation of the crystal, in VASP (10 atoms): 69 s on 32 vCPUs (AMD EPYC).", "RPBE relaxations along the path, in VASP (10 atoms): 333 s on 32 vCPUs (AMD EPYC)."]}